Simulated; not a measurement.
{"formula": "Sr3O(CO4)", "space_group": "I4/mcm", "property": "effective masses", "method": {"name": "r²SCAN without spin–orbit coupling or phonons, as the bare bands' conductivity masses, averaged over each edge's carriers at 300 K", "program": "The DFT code and BoltzTraP2 26.3.1", "known_error": "In our tests against HSE06 with spin–orbit coupling, r²SCAN's mean masses were 8% off for the electrons of 12 semiconductors and 13% off for the holes of nine, which were mostly too light."}, "notes": ["A carrier's mass is the harmonic mean over directions.", "The distance to the next band is the least at one k-point, among the states within 0.1 eV of the edge.", "Coordinates of k are in the reciprocal axes of the conventional cell.", "The remaining notes are on the crystal's structure and ground state.", "The gap in r²SCAN is typically 20 to 30% too narrow, by our tests."], "structure": {"cell": {"a": 6.816, "c": 10.023}, "sites": [["Sr", "4a", 0, 0, 0.25], ["Sr", "8h", 0.1814, 0.6814, 0], ["C", "4b", 0, 0.5, 0.25], ["O", "4c", 0, 0, 0], ["O", "16l", 0.1182, 0.6182, 0.3328]], "relaxed_in": "r²SCAN", "starting_structure": "a guess, made by putting other elements into a known structure and scaling its cell"}, "values": {"electron_mass_mₑ": 2.3, "electron_masses_by_direction_mₑ": {"in the ab plane": 5.2, "along c": 1.1}, "electron_density_of_states_mass_mₑ": 7.5, "effective_density_of_conduction_states_at_300_K_per_cm3": 5.2e+20, "conduction_bottom_at": "zone-boundary point k = (0, 0, 1)", "distance_to_the_next_conduction_band_eV": 0.0, "hole_mass_mₑ": 1.2, "hole_masses_by_direction_mₑ": {"in the ab plane": 2.6, "along c": 0.59}, "hole_density_of_states_mass_mₑ": 1.6, "effective_density_of_valence_states_at_300_K_per_cm3": 5.2e+19, "valence_top_at": "zone-boundary point k = (0, 0, 1)", "distance_to_the_next_valence_band_eV": 0.07}, "ground_state": {"method": "r²SCAN", "program": "dft", "energy_above_hull_meV_per_atom": 71, "magnetic_order": "none"}, "run_times": {"this_property": ["r²SCAN single point with band energies, 3 runs (18 atoms, 75 k-points): from 7 s (bands at 1 k-point) to 17 s (bands at 38 k-points) on 4 vCPUs (AMD EPYC), summing to 37 s.", "r²SCAN single point with band energies, 4 runs (18 atoms, 75 k-points): from 16 s (bands at 161 k-points) to 35 s (bands at 320 k-points) on 16 vCPUs, summing to 91 s.", "BoltzTraP2, band interpolation and Boltzmann transport (18 atoms, 8 bands, 447 irreducible k-points): 14 s on 4 vCPUs (AMD EPYC).", "Together these used 28 vCPU-minutes."]}}